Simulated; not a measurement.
{"formula": "Gd2GeO4(CO3)", "space_group": "P-1", "property": "magnetic ground state among collinear orders", "method": {"name": "r²SCAN", "program": "dft", "known_error": "On compounds whose moments are Gd's in our tests, it told rightly whether a magnet has a net moment or is an antiferromagnet in 74 of 88, and gave a net moment to 14 of the 68 antiferromagnets. Its competing phases and elements may have used any of our builds. Put on one zero, their energies agreed within 0.13 meV per atom in nine of ten, but about one magnetic run in fifty ended in another state."}, "notes": ["The moments are spins alone, and a site's is that within a sphere whose radius is about 0.4 of its atom's shortest bond.", "A label such as Gd1 counts that element's sites, in the structure's order.", "The gap in r²SCAN is typically 20 to 30% too narrow, by our tests."], "caution": "Some of these results are doubtful; see the notes after them.", "values": {"magnetic_order": "antiferromagnetic", "kind_of_order_is_decided_in_this_method": true, "net_moment_μB_per_formula_unit": 0.0, "site_moments_μB": {"Gd1": [6.86, -6.86], "Gd2": [6.88, -6.88]}, "list_of_orders": [{"order": "the ground state's order (spins opposed in all of the Gd2–Gd2 pairs at 3.61 Å, all of the Gd1–Gd1 pairs at 3.69 Å, all of the Gd1–Gd2 pairs at 3.73 Å, all at 3.84 Å, all of the Gd2–Gd2 pairs at 3.96 Å and none of the Gd1–Gd2 pairs at 4.73 Å)", "energy_meV_per_magnetic_atom": -1.3}, {"order": "spins opposed in all of the Gd2–Gd2 pairs at 3.61 Å, all of the Gd1–Gd1 pairs at 3.69 Å, all of the Gd1–Gd2 pairs at 3.73 Å, all at 3.84 Å, none of the Gd2–Gd2 pairs at 3.96 Å and none of the Gd1–Gd2 pairs at 4.73 Å", "energy_meV_per_magnetic_atom": -1.2}, {"order": "spins opposed in all of the Gd2–Gd2 pairs at 3.61 Å, all of the Gd1–Gd1 pairs at 3.69 Å, all of the Gd1–Gd2 pairs at 3.73 Å, none at 3.84 Å, all of the Gd2–Gd2 pairs at 3.96 Å and none of the Gd1–Gd2 pairs at 4.73 Å", "energy_meV_per_magnetic_atom": -1.0}, {"order": "parallel spins", "energy_meV_per_magnetic_atom": 0}]}, "structure": {"cell": {"a": 6.635, "b": 6.755, "c": 6.827, "alpha": 96.85, "beta": 116.13, "gamma": 92.39}, "sites": [["Gd", "2i", 0.2432, 0.3304, 0.3143], ["Gd", "2i", 0.2508, 0.0877, 0.7984], ["Ge", "2i", 0.2388, 0.8398, 0.2576], ["C", "2i", 0.3059, 0.5896, 0.7696], ["O", "2i", 0.0326, 0.2524, 0.9447], ["O", "2i", 0.1612, 0.7142, 0.7551], ["O", "2i", 0.1626, 0.0244, 0.4156], ["O", "2i", 0.2356, 0.4064, 0.6692], ["O", "2i", 0.3783, 0.6613, 0.4144], ["O", "2i", 0.3929, 0.9788, 0.1595], ["O", "2i", 0.4823, 0.3549, 0.1222]], "relaxed_in": "r²SCAN", "starting_structure": "a guess, made by putting other elements into another crystal's structure, and relaxing or resizing it with learned potentials"}, "ground_state": {"method": "r²SCAN", "program": "dft", "energy_above_hull_meV_per_atom": 0}, "notes_on_the_results": {"notes": ["By their coarse meshes of k-points, the list's energies can be several meV off.", "Spins are opposed in all of the Gd2–Gd2 pairs at 3.61 Å and in all of the Gd1–Gd1 pairs at 3.69 Å. The spins form alternating (010) layers, 1.2 to 2.3 Å apart.", "This is the lowest state found from 34 collinear starts. The list's distances and energies, per Gd, are from rougher runs with fewer k-points, on the structure relaxed from parallel spins. With the full k-points, and relaxed only where that promised a gain, this state lies 1.3 meV per Gd below parallel spins. Relaxing this order promised next to no gain, so its structure is the one to which the parallel start relaxed. The list leaves out further states, from −1.0 up."]}}